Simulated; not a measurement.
{"reaction": "SiH2Cl2 + Si2Cl6 → SiH2ClSiCl3 + SiCl4", "what": "Silylation in the gas: Cl on Si changes places with SiCl3 on the Si of Si2Cl6.", "about": "One reaction of two uncharged molecules in the gas. The first is a precursor for atomic layer or chemical vapour deposition, a fragment of one or the product of its earlier exchanges, and the other a co-reactant, etchant, by-product or radical that it may meet. Such reactions run where doses overlap, and are only analogues of those on a surface. The reaction was listed by rule, so the same pair may react faster in another way, and its molecules may never have been made. Each is taken as a monomer, though some, such as BH3 and many of Al's, dimerise. Formulas show which atoms are joined, and no multiple bonds.", "method": {"program": "PySCF 2.15.1, in Gaussian basis sets with density fitting. Elements beyond Kr have scalar-relativistic core potentials, and lighter ones no relativity.", "search": "The learned potential OrbMol-v2 searched each molecule's shapes, conformers and spins. It sought the path from random guesses with the bonds half made, and by drawing the free molecules together, and followed each saddle down on both sides. Isomers of one complex are taken to interconvert freely.", "structures": "The lowest few forms of each molecule and the lowest path's saddles were relaxed in ωB97X-D3(BJ), in def2-TZVP with def2-SVP on C and H. So were that path's intermediates, and the reactants' complex and the deepest one where the potential binds them by over 34 kJ/mol, in one whole spin. That functional also gave the harmonic vibrations (by finite differences), the dipoles, the Mayer bond orders and the Hirshfeld charges, whose free atoms are spherical, spin-restricted Hartree–Fock ones.", "energies": "Single points on those structures in def2-TZVPD, with no counterpoise correction. ωB97M-V is the main method, and each molecule has the spin that is lowest in it. Open shells are unrestricted, and so is a singlet saddle, pair's complex or molecule with a partly filled d shell, where ωB97X-D3(BJ) finds that lower. Those states were tested for stability only in that functional, from which the others start. The d⁰ molecules of Cr, Ru and Os were tested too, unless a doubt says otherwise, but are taken as open shells only where all four functionals prefer that by 8 kJ/mol or more, since exact exchange favours it. Other singlet molecules are restricted and untested. r²SCAN has no exact exchange, and usually puts barriers too low. Spin–orbit coupling is left out, but for the levels of free O, OH and halogen atoms, which are from separate first-order PBE0 runs in our DFT code.", "CCSD(T)": "On restricted Hartree–Fock orbitals with a frozen core, in def2-TZVPP, plus MP2's change on going to def2-QZVPP. It isn't extrapolated to a complete basis. Transition metals' outer s and p shells, and the d shells of Ga to Br and In to I, are correlated in these valence bases with no counterpoise correction, which overbinds their saddles and complexes (by up to 26 kJ/mol, or 39%, in a few tests in MP2).", "thermal_terms": "Ideal gases at 1 bar, of rigid rotors with unscaled harmonic vibrations, each in one conformer. The entropy of modes under about 100 cm⁻¹ is damped by Grimme's formula. All the methods share these terms.", "rates": "Transition-state theory from the free reactants over each saddle, with Eckart's tunnelling. That is in series with their meeting, as hard spheres 5 Å across, and with the products' parting, by detailed balance with such a meeting (or for a single product, with its falling apart at kT/h). They're forward rates, in the limit of high pressure, with any complex in a steady state. An error of 10 kJ/mol changes one eightfold at 300 °C. The shared entropies' error can be tenfold too, and isn't in the spread."}, "known_errors": ["Against measurements on small molecules, ωB97M-V missed three of our five marks. Its reaction enthalpies are off by 7 kJ/mol on average (8%) in 27 cases with no transition metal, which passed, and by 20 (24%) in 14 with one, which missed. Its 16 rates of abstraction are off threefold on average, which passed. Its 12 other rates are off twentyfold, and their changes between like cases by 106%, which missed. The worst are its only two of transition metals: Ti(NMe2)4 with NH3 is ten million times too slow, for no known reason, and Fe(CO)4 with H2, which changes spin, 20,000 times too fast. Its 20 activation energies are off by 7 kJ/mol (42%), which missed. In that order CCSD(T), which lacks that Ti case, is off by 6%, 16%, elevenfold, eightfold and 21%. Four more cases have no calculated rate. Nearly all the rates are of silanes and germanes, and none is of Mo, W, Ru, Rh or Ir, nor of an exchange between centres, a silylation, an addition to an oxo or a transfer of O.", "In 47 random cases with a rate, most of them small, a separate search from other random starts gave one over ten times higher in 1 (2%), by 300,000 times, and over ten times lower in 2.", "DFT refines only the potential's lowest saddle for a stage, unless that fails. "], "molecules": {"SiH2Cl2": {"spin": "singlet", "reacting_bonds": ["Si–Cl 2.04 Å, order 1.18"], "charges_e": ["Si +0.35"], "dipole_D": 1.23, "symmetry_number": 2}, "Si2Cl6": {"spin": "singlet", "reacting_bonds": ["Si–Si 2.31 Å, order 0.90"], "charges_e": ["Si +0.24"], "dipole_D": 0.0, "symmetry_number": 6}, "SiH2ClSiCl3": {"spin": "singlet", "reacting_bonds": ["Si–Si 2.32 Å, order 0.91"], "charges_e": ["Si +0.25"], "dipole_D": 1.32, "symmetry_number": 1}, "SiCl4": {"spin": "singlet", "reacting_bonds": ["Si–Cl 2.02 Å, order 1.25"], "charges_e": ["Si +0.34"], "dipole_D": 0.01, "symmetry_number": 12}}, "reaction_enthalpy_at_298_K_kJ_mol": {"ωB97M-V": 6.1, "PW6B95-D3(BJ)": 7.2, "PBE0-D3(BJ)": 7.1, "r²SCAN-D4": 6.5, "CCSD(T)": 6.4, "range": "1.1 kJ/mol, of values near zero", "signs": "agree"}, "of_which_zero_point_kJ_mol": -0.9, "reaction_entropy_at_298_K_J_mol_K": 4.9, "ωB97M-V_reaction_free_energy_at_1_bar_kJ_mol": {"100 °C": 4.0, "200 °C": 3.0, "300 °C": 1.9, "400 °C": 0.7}, "paths": [{"whole_spin": "singlet", "tries": 192, "path": "The lowest found. A lower one may exist.", "stages": [{"saddle_between": "the reactants' complex and the products' complex, by descents in DFT", "imaginary_mode_cm-1": "165i", "enthalpy_over_the_free_reactants_at_298_K_kJ_mol": {"ωB97M-V": 255.6, "PW6B95-D3(BJ)": 242.4, "PBE0-D3(BJ)": 245.2, "r²SCAN-D4": 257.2, "CCSD(T)": 278.8, "range": "36.4 kJ/mol, 14% of their mean size", "signs": "agree"}, "of_which_zero_point_kJ_mol": 2.3, "entropy_at_298_K_J_mol_K": -182.8, "parting": ["Si–Cl 2.23 Å, order 0.66", "Si–Si 2.99 Å, order 0.31"], "forming": ["Si–Si 2.65 Å, order 0.54", "Si–Cl 2.15 Å, order 0.85"], "other_bonds_between_the_two": ["Si–Cl 3.02 Å, order 0.13"], "charge_on_the_first_reactants_atoms_e": 0.12, "structure_Å": "Cl 0.00 0.00 0.00; Si 1.56 1.10 -0.85; H 2.54 0.04 -1.09; H 1.42 2.35 -0.10; Cl 0.47 1.38 -2.78; Cl 5.33 3.00 -2.49; Si 3.54 2.73 -1.49; Cl 2.91 4.62 -0.98; Cl 4.21 1.91 0.33; Si 2.22 1.72 -3.97; Cl 1.32 1.16 -5.72; Cl 2.58 3.67 -4.30; Cl 3.64 0.31 -3.77"}]}], "rates": {"°C": [100, 200, 300, 400], "log10_rate_constant_cm3_per_molecule_and_s": {"ωB97M-V": [-51.8, -44.0, -39.0, -35.4], "PW6B95-D3(BJ)": [-49.9, -42.6, -37.7, -34.3], "PBE0-D3(BJ)": [-50.3, -42.9, -38.0, -34.5], "r²SCAN-D4": [-52.0, -44.2, -39.1, -35.5], "CCSD(T)": [-55.0, -46.6, -41.1, -37.1], "range": [5.1, 4.0, 3.4, 2.8]}, "ωB97M-V_log10_chance_per_collision": [-42.2, -34.5, -29.5, -25.9], "ωB97M-V_limited_at_300_°C_by": "a saddle", "ωB97M-V_tunnelling_factor_at_the_highest_saddle": [1.0, 1.0, 1.0, 1.0]}, "run_times": ["search over shapes, conformers and spins, with the learned potential OrbMol-v2, 4 runs (5 to 8 atoms): 10 to 23 s each on 4 vCPUs (AMD EPYC, Intel Xeon).", "ωB97X-D3(BJ) relaxations and vibrations, and single points in four functionals, in PySCF (5 atoms): 66 s on 4 vCPUs (AMD EPYC).", "ωB97X-D3(BJ) relaxations and vibrations, and single points in four functionals, in PySCF, 3 runs (5 to 8 atoms): 105 to 576 s each on 8 vCPUs (AMD EPYC).", "search for a reaction's path, with the learned potential OrbMol-v2, 2 runs (13 atoms): 237 to 584 s each on 16 vCPUs (AMD EPYC).", "ωB97X-D3(BJ) saddle search and vibrations, and single points in four functionals, in PySCF (13 atoms): 5,864 s on 16 vCPUs (AMD EPYC).", "CCSD(T) in a triple-zeta basis, and MP2 in that and a quadruple-zeta one, in PySCF (13 atoms): 5,785 s on 32 vCPUs (Intel Xeon).", "CCSD(T) in a triple-zeta basis, and MP2 in that and a quadruple-zeta one, in PySCF (5 atoms): 63 s on 4 vCPUs (AMD EPYC).", "CCSD(T) in a triple-zeta basis, and MP2 in that and a quadruple-zeta one, in PySCF (8 atoms): 1,452 s on 16 vCPUs (AMD EPYC).", "CCSD(T) in a triple-zeta basis, and MP2 in that and a quadruple-zeta one, in PySCF, 2 runs (5 to 8 atoms): 164 to 461 s each on 8 vCPUs (AMD EPYC)."]}